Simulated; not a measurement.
{"subject": "Segregation of Cl to the Σ27 (115)[1-10] symmetric tilt boundary of Cu (fcc)", "series": ["Guests at the Σ27 (115)[1-10] symmetric tilt boundary of Cu (fcc), in which the guest changes", "Cl at the grain boundaries of Cu (fcc), in which the boundary changes", "Cl at the Σ27 (115)[1-10] symmetric tilt boundary of fcc metals, in which the host changes"], "method": "Plane-wave PAW r²SCAN, at a cutoff of 450 eV, with no spin–orbit coupling, zero-point energy or entropy. The periodic cell has 216 sites and one guest for every 1.00 nm² of the boundary, 7.6 Å from its images. Its size is fixed, and its second boundary, whose atoms are held, is 12.5 Å away. The learned potential PET-MAD proposed forms at the boundary from 68 starts. r²SCAN relaxed 10 of those forms, mostly the likeliest to be lowest. The perfect crystal, in a cell of 108 sites, was searched likewise. The starts had the guest both on sites and in holes, and an atom that it replaces goes to the perfect crystal. A guest beside a vacancy wasn't tried, and a large one may lie lower there. Relaxations ran to 0.015 eV/Å, looser than the program's default, on 3 k-points with a Gaussian smearing of 0.25 eV. Each energy is a single point on 24 k-points, at a smearing of 0.15 eV, with a search for lower electronic states, extrapolated to no smearing. In those the program solves a few k-points and interpolates to the rest, which isn't its default, and the search's trials take a coarser mesh. The other cells' meshes are about as dense. The other methods are such single points on r²SCAN's lowest structures, scaled to their own volume of Cu: PBEsol (390 eV, lengths × 0.9964) and RPBE (390 eV, lengths × 1.0269). Neighbours are an element's atoms up to 1.25 times as far as its nearest. A segregation energy is a form's energy less that of the guest's lowest form in the perfect crystal, so a negative one means that the boundary binds it. Whether the guest would dissolve or precipitate isn't tested.", "known_errors": "In our tests on 14 cases in metals, twice the area moved the lowest segregation energy by 0.04 eV on average (6% of the mean size, and at most 0.20 eV), and the change in the work of separation by 0.05 eV on average (5% of the mean size, and at most 0.39 eV). Harder searches on other potentials found a form over 0.05 eV lower, in the bulk or at the boundary, in none of 40 random cases, and on the faces in 1 of 40.", "lab_check": "This sort missed its lab check, of segregation energies in metals. Differences between guests' enthalpies in one metal were off by 0.43 eV, or 139% of their measured size. The median of three of our higher-energy boundaries stood for a polycrystal. Ours is the lowest site's energy at 0 K, while a measurement is made hot, and averages over many sites.", "clean_boundary": {"method": "r²SCAN", "crystal": "fcc", "sigma": 27, "disorientation_deg": 31.59, "energy_J_m2": 0.767, "excess_volume_A": 0.1, "work_of_separation_J_m2": 3.08, "roomiest_hole_radius_A": 1.9, "roomiest_hole_radius_in_the_bulk_A": 1.79, "repeat_in_coincidence_cells": 2, "found_by": "A search of 4,129 trials on interatomic potentials, ranked by the learned PET-MAD, varied the grains' slide, the boundary's number of atoms and its repeat, at the crystal's composition. r²SCAN relaxed the lowest candidates, and this is the lowest of those that ended soundly, or the simplest that ties with it. Another form lies within 3% of its energy."}, "in_the_perfect_crystal": [{"form": "in place of Cu", "r²SCAN": {"site_without_the_guest": {"neighbours": "12 Cu at a mean 2.53 Å", "Voronoi_volume_A3": 11.4}, "guest_to_neighbours_A": {"Cu": [2.61, 2.61, 2.61, 2.61, 2.61, 2.61, 2.61, 2.61, 2.61, 2.61, 2.61, 2.62]}, "guest_Voronoi_volume_A3": 12.6, "largest_move_of_the_host_A": 0.09, "guest_Bader_charge_e": -0.61}}], "at_the_boundary": [{"form": "in place of Cu, 1.0 Å from the plane", "such_places_per_nm2": 6.02, "r²SCAN": {"site_without_the_guest": {"neighbours": "12 Cu at a mean 2.57 Å", "Voronoi_volume_A3": 12.0}, "guest_off_that_site_A": 0.43, "guest_to_neighbours_A": {"Cu": [2.5, 2.51, 2.55, 2.56, 2.56, 2.56, 2.62, 2.62, 2.78, 2.92, 3.09]}, "guest_Voronoi_volume_A3": 13.5, "largest_move_of_the_host_A": 0.24, "guest_Bader_charge_e": -0.62, "segregation_energy_eV": -0.53}}, {"form": "in place of Cu, 3.0 Å from the plane (the roomiest site)", "such_places_per_nm2": 6.02, "r²SCAN": {"site_without_the_guest": {"neighbours": "13 Cu at a mean 2.64 Å", "Voronoi_volume_A3": 12.6}, "guest_off_that_site_A": 0.46, "guest_to_neighbours_A": {"Cu": [2.54, 2.54, 2.56, 2.57, 2.59, 2.6, 2.65, 2.74, 2.95, 3.07, 3.08, 3.1, 3.12]}, "guest_Voronoi_volume_A3": 14.2, "largest_move_of_the_host_A": 0.24, "guest_Bader_charge_e": -0.6, "segregation_energy_eV": -0.53}}, {"form": "in place of Cu, 1.1 Å from the plane", "such_places_per_nm2": 6.02, "r²SCAN": {"site_without_the_guest": {"neighbours": "11 Cu at a mean 2.49 Å", "Voronoi_volume_A3": 11.5}, "guest_off_that_site_A": 0.61, "guest_to_neighbours_A": {"Cu": [2.46, 2.47, 2.49, 2.58, 2.62, 2.62, 2.69, 2.7, 2.86, 2.96, 2.97]}, "guest_Voronoi_volume_A3": 13.9, "largest_move_of_the_host_A": 0.6, "guest_Bader_charge_e": -0.6, "segregation_energy_eV": -0.53}}, {"form": "in place of Cu, 2.0 Å from the plane", "such_places_per_nm2": 6.02, "r²SCAN": {"site_without_the_guest": {"neighbours": "12 Cu at a mean 2.56 Å", "Voronoi_volume_A3": 11.7}, "guest_off_that_site_A": 0.43, "guest_to_neighbours_A": {"Cu": [2.43, 2.44, 2.49, 2.49, 2.61, 2.62, 2.62, 2.62, 2.79]}, "guest_Voronoi_volume_A3": 13.3, "largest_move_of_the_host_A": 0.22, "guest_Bader_charge_e": -0.62, "segregation_energy_eV": -0.49}}, {"form": "in place of Cu, 0.3 Å from the plane", "such_places_per_nm2": 6.02, "r²SCAN": {"site_without_the_guest": {"neighbours": "12 Cu at a mean 2.55 Å", "Voronoi_volume_A3": 11.5}, "guest_off_that_site_A": 0.48, "guest_to_neighbours_A": {"Cu": [2.39, 2.39, 2.4, 2.42, 2.62, 2.62, 2.63, 2.78, 2.78]}, "guest_Voronoi_volume_A3": 13.0, "largest_move_of_the_host_A": 0.24, "guest_Bader_charge_e": -0.62, "segregation_energy_eV": -0.4}}, {"form": "in place of Cu, 0.7 Å from the plane", "such_places_per_nm2": 6.02, "r²SCAN": {"site_without_the_guest": {"neighbours": "12 Cu at a mean 2.53 Å", "Voronoi_volume_A3": 11.3}, "guest_off_that_site_A": 0.38, "guest_to_neighbours_A": {"Cu": [2.38, 2.39, 2.5, 2.51, 2.55, 2.58, 2.61, 2.63, 2.64, 2.92, 2.92]}, "guest_Voronoi_volume_A3": 12.7, "largest_move_of_the_host_A": 0.4, "guest_Bader_charge_e": -0.62, "segregation_energy_eV": -0.3}}, {"form": "in place of Cu, 2.3 Å from the plane (the tightest site)", "such_places_per_nm2": 6.02, "r²SCAN": {"site_without_the_guest": {"neighbours": "12 Cu at a mean 2.50 Å", "Voronoi_volume_A3": 11.0}, "guest_to_neighbours_A": {"Cu": [2.47, 2.48, 2.49, 2.5, 2.53, 2.55, 2.57, 2.6, 2.66, 2.67, 2.72, 2.76]}, "guest_Voronoi_volume_A3": 12.1, "largest_move_of_the_host_A": 0.18, "guest_Bader_charge_e": -0.61, "segregation_energy_eV": 0.13}}], "lowest_form": {"segregation_energy_eV": {"r²SCAN": -0.53, "PBEsol": -0.45, "RPBE": -0.44}, "agreement": "The methods agree on the sign. In r²SCAN, PBEsol and RPBE the boundary binds the guest. They span 0.09 eV, or 17% of the largest."}, "cohesion": {"method": "The cell is parted at the weakest cut that was found for the clean boundary (others may be as weak) by 13 Å of vacuum, with a dipole correction, and relaxed. The change in the work of separation is the guest's energy on the faces less that in its lowest form at the boundary (Rice and Wang's measure), so a positive one strengthens it and a negative one embrittles it. This is ideal brittle parting, with no plasticity, and it matters only as far as the guest gathers there. r²SCAN relaxed 6 of the potential's forms on the faces.", "lab_check": "This sort passed its lab check, of the sign of a guest's effect on cohesion in metals. Most of those measurements are loose, and the size of the change is unchecked.", "with_the_guest_in_its_lowest_form_on_or_just_under_either_face": {"form": "added, 1.9 Å beyond the outermost plane of a face", "r²SCAN": {"guest_to_neighbours_A": {"Cu": [2.23, 2.23]}, "largest_move_of_the_host_A": 0.16, "guest_Bader_charge_e": -0.57, "change_in_work_function_eV": 0.43, "segregation_energy_eV": -4.16}, "change_in_work_of_separation_eV_per_guest": {"r²SCAN": -3.63, "PBEsol": -3.45, "RPBE": -3.37}, "at_this_coverage": {"r²SCAN": {"J_m2": -0.58, "percent_of_the_clean_work": -18.9}}, "agreement": "The methods agree on the sign. In r²SCAN, PBEsol and RPBE it lowers the work of separation of the boundary. They span 0.26 eV, or 7% of the largest."}, "with_the_guest_left_where_that_cut_finds_it": {"form": "1.8 Å beyond the outermost plane of a face, with one Cu site left empty 3.1 Å away", "r²SCAN": {"site_without_the_guest": {"neighbours": "10 Cu at a mean 2.55 Å"}, "guest_off_that_site_A": 3.09, "guest_to_neighbours_A": {"Cu": [2.21, 2.21]}, "largest_move_of_the_host_A": 0.12, "guest_Bader_charge_e": -0.57, "change_in_work_function_eV": 0.38, "segregation_energy_eV": -3.4}, "change_in_work_of_separation_eV_per_guest": {"r²SCAN": -2.87, "PBEsol": -2.6, "RPBE": -2.76}, "at_this_coverage": {"r²SCAN": {"J_m2": -0.46, "percent_of_the_clean_work": -15.0}}, "agreement": "The methods agree on the sign. In r²SCAN, PBEsol and RPBE it lowers the work of this parting, which isn't the easiest. They span 0.27 eV, or 9% of the largest."}}, "structure": {"about": "The lowest form at the boundary, relaxed in r²SCAN, in Å, from the guest outwards. The boundary is normal to z.", "cell": [[7.585, 0.0, 0.0], [0.0, 13.138, 0.0], [0.0, 0.0, 24.966]], "atoms": "Cl 0.00 0.00 0.00; Cu 1.32 -1.00 -1.88; Cu -1.32 -1.01 -1.88; Cu 1.29 -1.87 1.15; Cu 1.30 1.73 -1.36; Cu -1.30 -1.87 1.16; Cu -1.30 1.73 -1.36; Cu 2.58 0.29 0.35; Cu -2.58 0.29 0.35; Cu 0.00 -0.34 2.76; Cu -0.01 2.85 0.63; Cu -0.01 -3.02 -0.67; Cu 1.27 1.80 2.41; Cu -1.29 1.80 2.41; Cu 0.00 0.81 -3.34; Cu 2.52 -0.36 2.75; Cu -2.53 -0.36 2.75; Cu 2.51 2.82 0.60; Cu -2.53 2.81 0.60; Cu 2.52 -2.94 -0.68; Cu -2.53 -2.95 -0.68; Cu -2.53 0.80 -3.31; Cu 2.53 0.80 -3.31; Cu 3.79 -0.90 -1.68; Cu 0.00 -1.58 -3.98; Cu -0.01 -3.78 2.10; Cu 3.79 -1.78 1.09; Cu 3.79 1.68 -1.33; Cu 0.00 3.24 -2.92; Cu 1.25 4.18 -0.96; Cu -1.27 4.18 -0.96; Cu 1.25 -2.34 3.63; Cu -1.27 -2.34 3.63; Cu 1.26 -3.38 -2.84; Cu -1.27 -3.38 -2.84; Cu -0.01 1.43 4.47; Cu 3.78 1.73 2.34; Cu -2.54 -1.58 -3.97; Cu 2.54 -1.58 -3.97; Cu 2.53 -3.77 2.10; Cu -2.55 -3.77 2.10; Cu 2.53 3.24 -2.93; Cu -2.54 3.24 -2.93; Cu -0.01 3.74 3.46; Cu -1.28 -4.95 0.41; Cu 1.26 -4.95 0.41; Cu 1.26 4.76 1.63; Cu -1.28 4.76 1.63; Cu -0.01 -0.88 5.16; Cu 2.53 1.42 4.48; Cu -2.55 1.42 4.48; Cu -0.01 -5.22 -1.74; Cu -1.26 0.11 -5.37; Cu 1.27 0.11 -5.37; Cu -1.26 2.50 -4.94; Cu 1.27 2.50 -4.94; Cu 2.54 3.74 3.47; Cu -2.55 3.73 3.47; Cu 3.78 4.19 -0.96; Cu 3.78 -2.34 3.62; Cu 3.79 -3.36 -2.83; Cu 2.52 -0.89 5.16; Cu -2.55 -0.88 5.16; Cu 2.52 -5.20 -1.73; Cu -2.54 -5.20 -1.73; Cu -0.01 6.11 -0.04; Cu -0.01 5.64 -2.48; Cu 3.78 -4.95 0.40; Cu 3.79 4.76 1.62; Cu 0.00 -4.09 -4.92; Cu 1.26 -4.86 4.00; Cu -1.27 -4.86 4.00; Cu 0.00 -3.29 5.58; Cu 1.26 3.24 5.57; Cu -1.27 3.24 5.57; Cu -3.79 0.11 -5.37; Cu -1.26 -2.33 -6.02; Cu 1.27 -2.32 -6.02; Cu 2.52 6.11 -0.04; Cu -2.53 6.11 -0.04; Cu 2.52 5.65 -2.48; Cu -2.54 5.65 -2.48; Cu 1.26 0.74 6.53; Cu -1.27 0.74 6.53; Cu -3.79 2.50 -4.93; Cu 1.26 4.88 -4.48; Cu -1.27 4.88 -4.49; Cu 0.00 -6.32 2.38; Cu -2.53 -4.08 -4.92; Cu 2.53 -4.08 -4.92; Cu 2.52 -3.29 5.58; Cu -2.53 -3.29 5.58; Cu 1.26 -5.84 -3.82; Cu -1.27 -5.84 -3.82; Cu 0.01 1.75 -6.93; Cu -2.53 -6.31 2.38; Cu 2.52 -6.32 2.38; Cu 1.27 5.73 4.41; Cu -1.27 5.73 4.41; Cu 3.79 -4.86 4.00; Cu 0.01 -0.67 -7.35; Cu -1.27 -1.67 7.15; Cu 1.26 -1.67 7.16; Cu -3.78 -2.32 -6.02; Cu 3.79 3.24 5.58; Cu -2.52 1.75 -6.93; Cu 2.54 1.75 -6.93; Cu 3.79 0.74 6.54; Cu 3.79 4.88 -4.48; Cu 0.01 4.19 -6.56; Cu -2.52 -0.67 -7.35; Cu 2.54 -0.67 -7.35; Cu 3.79 -5.84 -3.82; Cu 0.00 2.50 7.61; Cu 3.79 5.75 4.41; Cu -2.52 4.19 -6.56; Cu 2.53 4.19 -6.56; Cu 3.79 -1.67 7.16; Cu 0.00 -5.72 5.98; Cu 0.00 5.05 6.60; Cu -2.53 2.50 7.62; Cu 2.53 2.50 7.62; Cu -1.26 -4.80 -6.99; Cu 1.27 -4.80 -6.99; Cu 0.00 -0.02 8.60; Cu 0.01 -2.97 -8.08; Cu -2.53 -5.72 5.98; Cu 2.53 -5.72 5.98; Cu -2.52 5.06 6.60; Cu -1.26 -4.05 7.59; Cu 2.53 5.06 6.60; Cu 1.27 -4.05 7.59; Cu 0.00 6.54 -5.91; Cu -2.52 -2.97 -8.08; Cu 2.53 -0.02 8.60; Cu -2.53 -0.02 8.60; Cu 2.54 -2.97 -8.08; Cu -1.25 0.80 -8.87; Cu 1.28 0.80 -8.87; Cu 2.53 6.54 -5.90; Cu -2.53 6.54 -5.91; Cu -1.25 3.30 -8.52; Cu 1.27 3.30 -8.52; Cu -3.79 -4.80 -6.99; Cu -3.79 -4.05 7.59; Cu 0.00 -2.37 9.22; Cu -3.78 0.80 -8.87; Cu -1.25 4.28 8.66; Cu 1.27 4.28 8.66; Cu 0.01 -1.14 -9.76; Cu -2.52 -2.38 9.22; Cu 2.53 -2.38 9.22; Cu -3.78 3.30 -8.52; Cu -1.26 1.78 9.66; Cu 1.27 1.78 9.66; Cu -1.26 5.89 -8.15; Cu 1.27 5.89 -8.15; Cu -2.52 -1.14 -9.76; Cu 2.54 -1.14 -9.76; Cu -1.26 -6.43 8.03; Cu 1.28 -6.43 8.02; Cu -3.78 4.28 8.66; Cu 0.01 -5.22 -9.13; Cu -3.79 1.78 9.67; Cu 0.01 2.15 -10.44; Cu 0.01 -4.81 9.59; Cu -3.79 5.89 -8.15; Cu -1.25 -3.22 -10.20; Cu 1.27 -3.22 -10.20; Cu -2.52 -5.21 -9.13; Cu 2.54 -5.21 -9.13; Cu -1.26 -0.68 10.83; Cu 1.27 -0.68 10.83; Cu -2.52 2.15 -10.44; Cu 2.54 2.15 -10.44; Cu -3.78 -6.43 8.03; Cu -2.52 -4.81 9.59; Cu 2.54 -4.81 9.59; Cu 0.01 4.71 -10.15; Cu 0.01 3.62 10.73; Cu -3.78 -3.22 -10.20; Cu -2.52 4.71 -10.15; Cu 2.54 4.71 -10.15; Cu -3.79 -0.68 10.83; Cu -1.25 0.20 -11.44; Cu 1.27 0.20 -11.44; Cu -2.52 3.62 10.73; Cu 2.54 3.62 10.73; Cu 0.02 5.91 10.00; Cu -1.25 -3.27 11.19; Cu 1.27 -3.27 11.19; Cu 0.01 1.36 11.79; Cu -2.51 5.91 10.01; Cu 2.55 5.91 10.01; Cu -3.78 0.20 -11.44; Cu -2.52 1.36 11.79; Cu 2.54 1.36 11.79; Cu -3.78 -3.27 11.18; Cu 0.01 -1.86 -12.16; Cu -2.52 -1.86 -12.16; Cu 2.54 -1.86 -12.16; Cu -1.25 3.35 -12.11; Cu 1.27 3.35 -12.11; Cu -1.25 -6.37 -10.87; Cu 1.27 -6.37 -10.87; Cu 0.01 -4.42 -11.87; Cu -2.52 -4.42 -11.87; Cu 2.54 -4.42 -11.87; Cu -1.25 -5.77 11.53; Cu 1.28 -5.77 11.53; Cu -3.78 3.35 -12.11; Cu -3.78 -6.37 -10.87; Cu -3.78 -5.77 11.53; Cu 0.01 5.43 12.42; Cu -2.52 5.43 12.42; Cu 2.54 5.43 12.42"}, "run_times": ["relaxations with the learned potential PET-MAD, which propose the guest's sites, 3 runs (108 to 216 atoms): 149 to 837 s each on 16 vCPUs (AMD EPYC, Intel Xeon).", "r²SCAN relaxation, 4 runs (108 to 109 atoms): 95 to 320 s each on 8 vCPUs (AMD EPYC).", "r²SCAN single point, with a search for lower electronic states, in the DFT code (108 atoms): 354 s on 16 vCPUs (AMD EPYC).", "r²SCAN single point, with a search for lower electronic states, in the DFT code (108 atoms): 31 s on one H200.", "PBEsol stresses of the perfect crystal, for its lattice, in the DFT code (1 atoms): 4 s on 16 vCPUs (AMD EPYC).", "PBEsol single point, with a search for lower electronic states, in the DFT code, 2 runs (108 atoms): 428 to 451 s each on 8 vCPUs (AMD EPYC).", "RPBE stresses of the perfect crystal, for its lattice, in the DFT code (1 atoms): 5 s on 16 vCPUs (AMD EPYC).", "RPBE single point, with a search for lower electronic states, in the DFT code, 2 runs (108 atoms): 426 to 662 s each on 8 vCPUs (AMD EPYC).", "r²SCAN relaxation, 14 runs (216 to 217 atoms): 150 to 582 s each on 16 vCPUs (AMD EPYC, Intel Xeon).", "r²SCAN single point, with a search for lower electronic states, in the DFT code, 4 runs (216 to 217 atoms): 59 to 109 s each on one H100.", "r²SCAN single point, with a search for lower electronic states, in the DFT code, 8 runs (216 atoms): 609 to 1,371 s each on 32 vCPUs (AMD EPYC, Intel Xeon).", "PBEsol single point, with a search for lower electronic states, in the DFT code, 5 runs (216 to 217 atoms): 28 to 43 s each on one H100.", "RPBE single point, with a search for lower electronic states, in the DFT code, 5 runs (216 to 217 atoms): 29 to 45 s each on one H100.", "r²SCAN relaxation, 7 runs (216 to 217 atoms): 15 to 25 s each on one H100."]}